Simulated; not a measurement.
{"formula": "Fr2NaSbCl6", "space_group": "Fm-3m", "property": "Bader charges", "method": {"name": "r²SCAN+rVV10, with Bader's analysis of the density", "program": "our DFT code", "known_error": "In our tests on over 100 crystals, our DFT code's and VASP's mean charges of an element differed by 0.01 e in the median, and by about 0.3 e at most, in perchlorates, where our DFT code's match a calculation with all the electrons."}, "notes": ["A Bader charge is not an oxidation state: in a salt it's usually smaller, and in an alloy it also counts how the atoms share the space.", "Our own script averages the atoms' charges, and gives any maximum of the density on a bond between two like atoms of a non-metal or metalloid to those atoms.", "The values leave out spin–orbit coupling.", "The remaining notes are on the crystal's structure and ground state.", "Nearly all the compounds of Fr from which the hull is built are copies of like elements' compounds, so a missing competing phase is likelier than usual.", "The gap of a halide in r²SCAN+rVV10 is typically 25 to 35% too narrow, by our tests."], "values": {"mean_charges_e": {"Fr": 0.89, "Na": 0.88, "Sb": 1.72, "Cl": -0.73}, "mean_basin_volumes_Å3": {"Fr": 42.4, "Na": 8.8, "Sb": 17.9, "Cl": 33.0}}, "structure": {"cell": {"a": 10.735}, "sites": [["Fr", "8c", 0.25, 0.25, 0.25], ["Na", "4a", 0, 0, 0], ["Sb", "4b", 0.5, 0.5, 0.5], ["Cl", "24e", 0.2536, 0, 0]], "relaxed_in": "r²SCAN+rVV10", "starting_structure": "a guess, made by putting other elements into another crystal's structure, with its cell estimated from like compounds, by learned potentials and a fit to DFT's volumes"}, "ground_state": {"method": "r²SCAN+rVV10", "program": "our DFT code", "energy_above_hull_meV_per_atom": 0, "magnetic_order": "none"}, "run_times": {"this_property": ["Our DFT code, r²SCAN+rVV10 single point with Bader charges (10 atoms, 5×5×5 k-mesh): 25 s on 4 vCPUs (Intel Xeon)."]}}